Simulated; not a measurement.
{"material": "Fddd TiSi₂(111) on R-3 CaPdF₆(01-12)", "family": "metals on semiconductors and insulators", "design": {"substrate": "CaPdF6", "film": "TiSi2", "fit": 1}, "method": "One abrupt interface between two stoichiometric slabs in vacuum, at 0 K, with the film strained to the substrate. Indices are on the axes of each space group's standard setting. Each crystal was relaxed beforehand in r²SCAN+rVV10 in VASP. The learned potential PET-MAD ranked its faces and endings, and with D3 chose the arrangement, and but for magnetic metals and some other magnets set the film's thinning and inner displacements and each slab's far face, which DFT holds as they are. r²SCAN+rVV10 in our DFT code (PAW, 480 eV, dipole correction) relaxed up to 6 Å on each side of the interface, and the same atoms of each slab alone, for up to three pairs of endings. The values are those of the pair with the highest work of separation less the cost of its two cuts, which is the potential's less what the bare slabs gain in DFT. Band edges are those of the unstrained bulk crystals in HSE06, plus any spin–orbit shift from r²SCAN in VASP, lined up by the atoms' potentials in each slab's middle, and followed to the interface along any field there.", "check_against_measurements": {"summary": "The barriers were compared with published measurements on 249 pairs, whatever face was measured and with a pair's two barriers related by its measured gap, and were 0.45 eV off for electrons and 0.53 for holes (root mean square), with the largest misses on wide gaps. Their differences between two substrates under one metal beat predicting none, though for electrons only narrowly without the gaps of over 5 eV, but those between two metals on one substrate didn't: they were 0.44 eV off against 0.38, though 70% of those measured at 0.2 eV or more had the right sign. The works were compared with those of 62 pairs, mostly from liquid drops on ceramics or glass and then raised by 28% (the median by which the solid metals' calculated surface energies exceed their liquids' measured surface tensions), and were 0.76 J/m² too high on average, most of all on nitrides, SiC and diamond, and their differences were worse than predicting none (1.04 against 0.54 J/m²). The dipole is unchecked. Where two metals' barriers were calculated to differ by 0.65 eV or more, the measured difference was typically a third of that, so a ranking of metals is the calculation's, and may not hold in real contacts. The 25 electron barriers that were calculated at 0.6 eV or less, with 1.5 eV or more for holes, were 0.5 eV too low on average. About a fifth of the library was added after this comparison: most of its magnets, ordered alloys and semimetals, every crystal of over 24 atoms, and those with Pr, Nd or a noble gas. Eleven electron barriers with those metals, seven of them Cr's, were then 0.77 eV off, or 0.43 without Cr on BN, which was 2.2 eV too low. Three more were stopped unfinished.", "properties": {"electron barrier": {"bar": "missed, with an error in a change of substrate of 0.63 eV, against a bar of 0.40 and 1.31 for predicting no change", "least_change_taken_as_resolved": "0.65 eV"}, "hole barrier": {"bar": "missed, with an error in a change of substrate of 0.80 eV, against a bar of 0.40 and 1.71 for predicting no change", "least_change_taken_as_resolved": "0.8 eV"}}, "failed": {"a barrier's change between two metals on one substrate": "an error of 0.44 eV, against a bar of 0.40 and 0.38 for predicting no change", "work of separation": "an error in a change of 1.04 J/m², against a bar of 0.45 and 0.54 for predicting no change"}}, "known_limit": "Against measurements of liquid metals on crystals with a gap, this method's works of separation did worse than predicting no change. They are those of ideal, clean faces, and can be many times the measured ones, above all on diamond, SiC and nitrides. Our DFT code often warns that a k-mesh, which is shifted off Γ, lacks the crystal's symmetry. For 107 bulk crystals with that warning, the HSE06 gaps were within 0.1 eV of VASP's. Its effect on the slabs is untested.", "warnings": ["Nothing tests how far the two crystals would react in time, or whether this interface could be grown. Other faces, endings or oxygen contents can give very different values."], "caution": "Some of these results are doubtful; see the notes after them.", "substrate": {"formula": "CaPdF6", "space_group": "R-3", "lattice_lengths_A": [5.058, 5.058, 14.7], "face": "(01-12)", "cells_in_the_ending": 1, "outer_planes_before_relaxing": "F, F₂ at 1.0 Å, CaPd at 1.7 Å, F₂ at 2.3 Å", "on_the_relaxed_bare_face": "each element's outermost atom lies at a depth of 0.0 Å for F, 1.6 Å for Pd and 1.7 Å for Ca", "hse06_gap_eV": 4.43, "r2scan_rvv10_gap_without_spin_orbit_coupling_eV": 2.65, "spin_orbit_coupling_included": true, "bare_ionisation_energy_eV": 10.47, "bare_electron_affinity_eV": 6.03}, "film": {"formula": "TiSi2", "space_group": "Fddd", "lattice_lengths_A": [4.777, 8.226, 8.508], "face": "(111)", "cells_in_the_ending": 1, "outer_planes_before_relaxing": "Si, Si at 0.9 Å, Ti at 1.3 Å, Ti at 2.2 Å (the cut goes through a plane of Si₂, and leaves it partly filled, with Si)", "on_the_relaxed_bare_face": "each element's outermost atom lies at a depth of 0.0 Å for Si and 1.0 Å for Ti", "note": "The lattice lengths are the unstrained crystal's, and the bare levels the strained film's.", "bare_work_function_eV": 4.57}, "fit": "4 cells of TiSi₂(111) on 3 of CaPdF₆(01-12), with [01-1] along [01-1-1], in 86.6 Å² and 216 atoms; the film is strained by +0.2% and −4.0% in the plane and +1.2% along its normal", "values": {"electron_barrier_eV": 1.05, "hole_barrier_eV": 3.39, "work_of_separation_J_per_m2": 3.17, "shortest_distance_across_A": 1.6, "interface_dipole_eV": -2.51}, "standard_errors": {}, "definitions": {"electron_barrier_eV": "The substrate's conduction edge less the Fermi level.", "hole_barrier_eV": "The Fermi level less the substrate's valence edge.", "work_of_separation_J_per_m2": "The energy to part the interface into two relaxed slabs, with the film still strained.", "shortest_distance_across_A": "The shortest distance between an atom of the substrate and one of the film.", "interface_dipole_eV": "How far joining raises the film's levels against the substrate's, from where a common vacuum level puts them."}, "search": ["the learned potential PET-MAD, with D3's dispersion, relaxed 32 placings, and has a work of separation of 3.59 J/m² for this one", "CaPdF₆ ends, before relaxing and in one cell of its face, in F, F₂ at 1.0 Å, CaPd at 1.7 Å, F₂ at 2.3 Å", "TiSi₂ ends, before relaxing and in one cell of its face, in Si, Si at 0.9 Å, Ti at 1.3 Å, Ti at 2.2 Å (the cut goes through a plane of Si₂, and leaves it partly filled, with Si)"], "other_endings": [], "bonding": "shortest distance across 1.60 Å (Si–F, the film's atom first); contacts within 1.17 times their covalent radii and 0.7 Å of both atoms' shortest: Si–F 8.1 per nm² at 1.60–1.68 Å, Ti–F 3.5 per nm² at 2.03–2.15 Å", "structure": {"cell_A": [[0.0, 5.704, 0.0], [-15.174, 0.0, 0.0], [0.0, 0.0, 48.0]], "symbols": "F F F Ca Pd F F F F F F Ca Pd F F F F F F Ca Pd F F F F F F Ca Pd F F F F F F Ca Pd F F F F F F Ca Pd F F F F F F Ca Pd F F F F F F Ca Pd F F F F F F Ca Pd F F F F F F Ca Pd F F F F F F Ca Pd F F F F F F Ca Pd F F F F F F Ca Pd F F F F F F Ca Pd F F F F F F Ca Pd F F F Si Si Ti Ti Si Si Si Si Ti Ti Si Si Si Si Ti Ti Si Si Si Si Ti Ti Si Si Si Si Ti Ti Si Si Si Si Ti Ti Si Si Si Si Ti Ti Si Si Si Si Ti Ti Si Si Si Si Ti Ti Si Si Si Si Ti Ti Si Si Si Si Ti Ti Si Si Si Si Ti Ti Si Si Si Si Ti Ti Si Si Si Si Ti Ti Si Si Si Si Ti Ti Si Si Si Si Ti Ti Si Si", "substrate_atoms": 120, "positions_from_the_learned_potential_A": [[-6.68, 5.68, 7.15], [-9.08, 0.58, 8.17], [-8.26, 3.66, 8.14], [-10.02, 2.44, 8.91], [-7.54, 5.33, 8.78], [-6.84, 1.29, 9.43], [-6.0, 4.36, 9.4], [-8.38, 4.96, 10.5], [-9.23, 2.14, 10.94], [-6.59, 2.76, 11.94], [-5.75, 0.16, 11.99], [-7.59, 4.68, 12.61], [-10.12, 1.83, 12.61], [-9.43, 3.51, 13.22], [-8.57, 0.91, 13.27], [-5.91, 1.52, 14.29], [-6.73, 4.38, 14.69], [-9.13, 4.99, 15.71], [-8.28, 2.39, 15.76], [-10.12, 1.22, 16.37], [-7.59, 4.07, 16.37], [-6.9, 0.04, 16.98], [-6.04, 3.15, 17.03], [-8.44, 3.76, 18.06], [-9.26, 0.92, 18.45], [-6.6, 1.53, 19.47], [-5.75, 4.64, 19.52], [-7.5, 3.43, 19.97], [-10.12, 0.6, 20.15], [-9.33, 2.28, 20.85], [-8.68, 5.21, 20.88], [-5.91, 0.26, 21.83], [-7.11, 3.36, 22.23], [-8.74, 2.61, 24.47], [-8.61, 5.67, 23.62], [-9.41, 3.8, 22.71], [-7.37, 1.18, 24.51], [-6.21, 2.45, 25.61], [-6.03, 5.48, 24.65], [-9.68, 0.38, 26.06], [-1.62, 5.68, 7.15], [-4.02, 0.58, 8.17], [-3.2, 3.66, 8.14], [-4.96, 2.44, 8.91], [-2.48, 5.33, 8.78], [-1.78, 1.29, 9.43], [-0.94, 4.36, 9.4], [-3.33, 4.96, 10.5], [-4.17, 2.14, 10.94], [-1.53, 2.76, 11.94], [-0.69, 0.16, 11.99], [-2.53, 4.68, 12.61], [-5.06, 1.83, 12.61], [-4.37, 3.51, 13.22], [-3.51, 0.91, 13.27], [-0.86, 1.52, 14.29], [-1.67, 4.38, 14.69], [-4.07, 4.99, 15.71], [-3.22, 2.39, 15.76], [-5.06, 1.22, 16.37], [-2.53, 4.07, 16.37], [-1.84, 0.04, 16.98], [-0.99, 3.15, 17.03], [-3.38, 3.76, 18.06], [-4.2, 0.92, 18.45], [-1.54, 1.53, 19.47], [-0.69, 4.64, 19.52], [-2.52, 3.44, 19.97], [-5.07, 0.61, 20.13], [-4.42, 2.38, 20.7], [-3.59, 5.26, 20.82], [-0.87, 0.3, 21.99], [-1.73, 3.09, 22.14], [-4.15, 2.12, 23.37], [-3.09, 5.28, 23.39], [-5.05, 4.17, 23.0], [-2.49, 1.31, 22.74], [-0.91, 3.85, 25.37], [-0.62, 0.92, 25.15], [-3.97, 3.83, 25.17], [-11.74, 5.68, 7.15], [-14.14, 0.58, 8.17], [-13.32, 3.66, 8.14], [-15.08, 2.44, 8.91], [-12.6, 5.33, 8.78], [-11.89, 1.29, 9.43], [-11.06, 4.36, 9.4], [-13.44, 4.96, 10.5], [-14.29, 2.14, 10.94], [-11.65, 2.76, 11.94], [-10.81, 0.16, 11.99], [-12.65, 4.68, 12.61], [0.0, 1.83, 12.61], [-14.49, 3.51, 13.22], [-13.63, 0.91, 13.27], [-10.97, 1.52, 14.29], [-11.79, 4.38, 14.69], [-14.19, 4.99, 15.71], [-13.33, 2.39, 15.76], [0.0, 1.22, 16.37], [-12.65, 4.07, 16.37], [-11.96, 0.04, 16.98], [-11.1, 3.15, 17.03], [-13.5, 3.76, 18.06], [-14.32, 0.92, 18.45], [-11.66, 1.53, 19.47], [-10.8, 4.64, 19.52], [-12.64, 3.45, 20.01], [-0.01, 0.6, 20.15], [-14.46, 2.3, 20.81], [-13.74, 5.23, 20.92], [-11.06, 0.19, 21.92], [-11.58, 3.01, 22.1], [-13.82, 2.53, 23.63], [-13.48, 5.56, 23.58], [-15.16, 4.19, 23.18], [-12.48, 1.37, 22.81], [-11.29, 2.16, 25.44], [-11.27, 4.47, 24.7], [-13.23, 3.48, 26.11], [-2.5, 3.21, 40.85], [-6.15, 3.77, 40.32], [-4.6, 1.95, 39.9], [-3.91, 4.89, 39.14], [-6.23, 0.08, 38.51], [-5.47, 3.01, 37.81], [-3.95, 1.12, 37.47], [-3.19, 4.08, 36.53], [-5.5, 4.95, 36.18], [-4.76, 2.18, 35.31], [-3.27, 0.23, 34.94], [-6.31, 0.27, 34.04], [-4.75, 4.11, 33.71], [-3.99, 1.3, 32.81], [-2.5, 5.05, 32.45], [-5.55, 5.13, 31.57], [-4.07, 3.15, 31.21], [-3.31, 0.43, 30.31], [-5.58, 1.36, 29.93], [-4.81, 4.3, 29.21], [-7.15, 5.14, 28.6], [-2.54, 5.35, 27.95], [-4.87, 0.38, 27.5], [-4.33, 3.94, 26.74], [-6.29, 0.36, 40.85], [-9.94, 0.92, 40.32], [-8.39, 4.8, 39.9], [-7.7, 2.04, 39.14], [-10.03, 2.93, 38.51], [-9.27, 0.16, 37.81], [-7.74, 3.97, 37.47], [-6.99, 1.23, 36.53], [-9.29, 2.09, 36.18], [-8.55, 5.03, 35.31], [-7.06, 3.08, 34.94], [-10.1, 3.13, 34.04], [-8.54, 1.25, 33.71], [-7.79, 4.15, 32.81], [-6.3, 2.2, 32.45], [-9.35, 2.25, 31.57], [-7.85, 0.3, 31.21], [-7.1, 3.24, 30.27], [-9.35, 4.2, 29.99], [-8.68, 1.33, 29.18], [-10.92, 2.35, 28.71], [-6.25, 2.45, 27.67], [-8.66, 3.21, 27.53], [-8.27, 0.91, 26.76], [-10.08, 3.21, 40.85], [-13.73, 3.77, 40.32], [-12.19, 1.95, 39.9], [-11.49, 4.89, 39.14], [-13.82, 0.08, 38.51], [-13.06, 3.01, 37.81], [-11.53, 1.12, 37.47], [-10.78, 4.08, 36.53], [-13.09, 4.95, 36.18], [-12.34, 2.18, 35.31], [-10.85, 0.23, 34.94], [-13.89, 0.27, 34.04], [-12.33, 4.11, 33.71], [-11.58, 1.3, 32.81], [-10.09, 5.05, 32.45], [-13.15, 5.12, 31.57], [-11.66, 3.16, 31.2], [-10.94, 0.34, 30.27], [-13.17, 1.39, 29.99], [-12.48, 4.26, 29.11], [-14.8, 5.22, 28.65], [-10.27, 5.08, 27.84], [-12.5, 0.48, 27.66], [-11.55, 3.63, 26.04], [-13.88, 0.36, 40.85], [-2.35, 0.92, 40.32], [-0.81, 4.8, 39.9], [-0.11, 2.04, 39.14], [-2.44, 2.93, 38.51], [-1.68, 0.16, 37.81], [-0.15, 3.97, 37.47], [-14.57, 1.23, 36.53], [-1.7, 2.09, 36.18], [-0.96, 5.03, 35.31], [-14.65, 3.08, 34.94], [-2.51, 3.13, 34.04], [-0.95, 1.25, 33.71], [-0.2, 4.15, 32.81], [-13.88, 2.2, 32.45], [-1.76, 2.29, 31.6], [-0.28, 0.32, 31.2], [-14.71, 3.27, 30.29], [-1.8, 4.18, 29.97], [-1.03, 1.5, 29.24], [-3.33, 2.33, 28.58], [-13.98, 2.44, 27.83], [-1.03, 3.53, 27.02], [-0.84, 1.14, 26.75]], "relaxed_positions_A": [[-6.68, 5.68, 7.15], [-9.08, 0.58, 8.17], [-8.26, 3.66, 8.14], [-10.02, 2.44, 8.91], [-7.54, 5.33, 8.78], [-6.84, 1.29, 9.43], [-6.0, 4.36, 9.4], [-8.38, 4.96, 10.5], [-9.23, 2.14, 10.94], [-6.59, 2.76, 11.94], [-5.75, 0.16, 11.99], [-7.59, 4.68, 12.61], [-10.12, 1.83, 12.61], [-9.43, 3.51, 13.22], [-8.57, 0.91, 13.27], [-5.91, 1.52, 14.29], [-6.73, 4.38, 14.69], [-9.13, 4.99, 15.71], [-8.28, 2.39, 15.76], [-10.12, 1.22, 16.37], [-7.59, 4.07, 16.37], [-6.9, 0.04, 16.98], [-6.04, 3.15, 17.03], [-8.44, 3.76, 18.06], [-9.26, 0.92, 18.45], [-6.6, 1.53, 19.47], [-5.75, 4.64, 19.52], [-7.54, 3.42, 20.04], [-10.15, 0.6, 20.23], [-9.34, 2.3, 20.95], [-8.7, 5.2, 20.94], [-5.92, 0.32, 21.82], [-7.12, 3.44, 22.26], [-8.73, 2.64, 24.4], [-8.54, 5.73, 23.6], [-9.53, 3.9, 22.73], [-7.36, 1.23, 24.51], [-6.17, 2.5, 25.55], [-6.03, 5.5, 24.66], [-9.62, 0.27, 26.0], [-1.62, 5.68, 7.15], [-4.02, 0.58, 8.17], [-3.2, 3.66, 8.14], [-4.96, 2.44, 8.91], [-2.48, 5.33, 8.78], [-1.78, 1.29, 9.43], [-0.94, 4.36, 9.4], [-3.33, 4.96, 10.5], [-4.17, 2.14, 10.94], [-1.53, 2.76, 11.94], [-0.69, 0.16, 11.99], [-2.53, 4.68, 12.61], [-5.06, 1.83, 12.61], [-4.37, 3.51, 13.22], [-3.51, 0.91, 13.27], [-0.86, 1.52, 14.29], [-1.67, 4.38, 14.69], [-4.07, 4.99, 15.71], [-3.22, 2.39, 15.76], [-5.06, 1.22, 16.37], [-2.53, 4.07, 16.37], [-1.84, 0.04, 16.98], [-0.99, 3.15, 17.03], [-3.38, 3.76, 18.06], [-4.2, 0.92, 18.45], [-1.54, 1.53, 19.47], [-0.69, 4.64, 19.52], [-2.48, 3.43, 20.02], [-5.06, 0.62, 20.13], [-4.4, 2.38, 20.68], [-3.58, 5.26, 20.84], [-0.89, 0.36, 22.25], [-1.75, 3.12, 22.19], [-4.24, 2.18, 23.28], [-3.22, 5.38, 23.48], [-5.1, 4.21, 23.01], [-2.54, 1.35, 22.82], [-0.98, 3.76, 25.33], [-0.7, 0.81, 25.17], [-3.93, 3.71, 25.17], [-11.74, 5.68, 7.15], [-14.14, 0.58, 8.17], [-13.32, 3.66, 8.14], [-15.08, 2.44, 8.91], [-12.6, 5.33, 8.78], [-11.89, 1.29, 9.43], [-11.06, 4.36, 9.4], [-13.44, 4.96, 10.5], [-14.29, 2.14, 10.94], [-11.65, 2.76, 11.94], [-10.81, 0.16, 11.99], [-12.65, 4.68, 12.61], [0.0, 1.83, 12.61], [-14.49, 3.51, 13.22], [-13.63, 0.91, 13.27], [-10.97, 1.52, 14.29], [-11.79, 4.38, 14.69], [-14.19, 4.99, 15.71], [-13.33, 2.39, 15.76], [0.0, 1.22, 16.37], [-12.65, 4.07, 16.37], [-11.96, 0.04, 16.98], [-11.1, 3.15, 17.03], [-13.5, 3.76, 18.06], [-14.32, 0.92, 18.45], [-11.66, 1.53, 19.47], [-10.8, 4.64, 19.52], [-12.65, 3.43, 20.06], [-0.01, 0.58, 20.25], [-14.46, 2.27, 20.92], [-13.84, 5.06, 21.16], [-11.09, 0.08, 22.14], [-11.64, 2.89, 22.12], [-13.86, 2.46, 23.72], [-13.43, 5.49, 23.85], [-15.07, 4.18, 23.12], [-12.5, 1.27, 22.96], [-11.18, 2.18, 25.66], [-11.18, 4.34, 24.58], [-13.18, 3.45, 26.06], [-2.47, 3.19, 40.88], [-6.12, 3.75, 40.35], [-4.57, 1.93, 39.93], [-3.88, 4.87, 39.17], [-6.2, 0.05, 38.54], [-5.44, 2.99, 37.84], [-3.92, 1.09, 37.49], [-3.16, 4.06, 36.56], [-5.47, 4.92, 36.21], [-4.73, 2.16, 35.34], [-3.24, 0.21, 34.97], [-6.28, 0.25, 34.07], [-4.72, 4.08, 33.74], [-3.96, 1.28, 32.84], [-2.47, 5.03, 32.48], [-5.52, 5.13, 31.57], [-4.04, 3.14, 31.23], [-3.29, 0.42, 30.33], [-5.56, 1.36, 29.92], [-4.79, 4.27, 29.18], [-7.11, 5.14, 28.59], [-2.51, 5.3, 27.95], [-4.83, 0.36, 27.49], [-4.3, 3.91, 26.72], [-6.26, 0.34, 40.88], [-9.91, 0.9, 40.35], [-8.36, 4.78, 39.93], [-7.67, 2.02, 39.17], [-10.0, 2.91, 38.54], [-9.24, 0.14, 37.84], [-7.71, 3.95, 37.49], [-6.96, 1.21, 36.56], [-9.26, 2.07, 36.21], [-8.52, 5.01, 35.34], [-7.03, 3.06, 34.97], [-10.07, 3.1, 34.07], [-8.51, 1.23, 33.74], [-7.76, 4.13, 32.84], [-6.27, 2.18, 32.48], [-9.32, 2.25, 31.57], [-7.82, 0.29, 31.23], [-7.09, 3.26, 30.31], [-9.35, 4.17, 29.97], [-8.67, 1.32, 29.17], [-10.9, 2.3, 28.7], [-6.25, 2.4, 27.58], [-8.67, 3.2, 27.54], [-8.29, 0.94, 26.75], [-10.05, 3.19, 40.88], [-13.7, 3.75, 40.35], [-12.16, 1.93, 39.93], [-11.46, 4.87, 39.17], [-13.79, 0.05, 38.54], [-13.03, 2.99, 37.84], [-11.5, 1.09, 37.49], [-10.75, 4.06, 36.56], [-13.06, 4.92, 36.21], [-12.31, 2.16, 35.34], [-10.82, 0.21, 34.97], [-13.86, 0.25, 34.07], [-12.3, 4.08, 33.74], [-11.55, 1.28, 32.84], [-10.06, 5.03, 32.48], [-13.11, 5.11, 31.59], [-11.63, 3.15, 31.22], [-10.91, 0.34, 30.3], [-13.14, 1.34, 29.96], [-12.46, 4.22, 29.1], [-14.79, 5.19, 28.62], [-10.26, 5.1, 27.82], [-12.53, 0.4, 27.58], [-11.52, 3.71, 26.02], [-13.85, 0.34, 40.88], [-2.32, 0.9, 40.35], [-0.78, 4.78, 39.93], [-0.08, 2.02, 39.17], [-2.41, 2.91, 38.54], [-1.65, 0.14, 37.84], [-0.12, 3.95, 37.49], [-14.54, 1.21, 36.56], [-1.67, 2.07, 36.21], [-0.93, 5.01, 35.34], [-14.62, 3.06, 34.97], [-2.48, 3.1, 34.07], [-0.92, 1.23, 33.74], [-0.17, 4.13, 32.84], [-13.85, 2.18, 32.48], [-1.72, 2.27, 31.61], [-0.25, 0.31, 31.22], [-14.67, 3.26, 30.31], [-1.75, 4.16, 29.98], [-0.98, 1.49, 29.23], [-3.28, 2.31, 28.56], [-13.95, 2.43, 27.8], [-1.02, 3.47, 26.98], [-0.82, 1.09, 26.76]], "largest_force_eV_per_A": 0.035}, "notes_on_the_results": {"warnings": ["The joined cell has rearranged, moving an atom of F in CaPdF₆ by 3.3 Å, and another search could end elsewhere.", "The crystals have begun to react or mix, and the values include that. These atoms have lost at least half of their shortest bonds to their own crystal, and are bonded to the other: 7 F of CaPdF₆ (from Pd to Si)."]}, "run_times": ["structure search with the learned potential PET-MAD and D3 (216 atoms): 778 s on 16 vCPUs (AMD EPYC).", "r²SCAN+rVV10 potentials and edges of a bulk crystal in our DFT code (8 atoms): 11 s on 16 vCPUs (Intel Xeon).", "HSE06 band edges of a bulk crystal in our DFT code (8 atoms): 24 s on 16 vCPUs (AMD EPYC).", "r²SCAN+rVV10 relaxation of a slab in our DFT code, 3 runs (96 to 216 atoms): 109 to 1,945 s each on 16 vCPUs (AMD EPYC).", "r²SCAN+rVV10 single point of a slab in our DFT code, 3 runs (96 to 216 atoms): 61 to 624 s each on 16 vCPUs (AMD EPYC)."]}